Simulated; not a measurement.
{"series": "Ta clusters on bare TiC(100)", "what_changes": "the number of atoms", "about": "These values are gathered from the members' own records, and the series may have further members that aren't given here. A pair of members is compared in the methods that have both. The methods disagree on it if two put it in opposite orders, each by more than any stated margin, and it's otherwise too close to tell if one is within that margin. Signs are counted likewise. A percentage is null where the mean size is within the margin. Agreement between methods doesn't show that they're right.", "quantities": [{"quantity": "binding of the last atom, against a lone adatom, in eV", "methods_and_checks": ["Slab DFT in our DFT code, on the lowest flat and heaped clusters that a search with learned potentials and DFT found. Each semilocal method relaxed those, and any hybrid's or VASP's values are single points. A positive binding is a gain. One that breaks or much stretches a bond of the slab counts as reacted, and is used only where no other was found, or where most clusters react. A cluster is heaped if an atom sits on top of others, or stands over 1.2 Å above one and clearly further from the slab, so an upright one counts. Any other is called flat, and can be tilted, puckered or even three-dimensional. Either may be a saddle. This method missed our own marks against measurements. In r²SCAN+rVV10, dimers' binding on metals had a median error of 47% (0.09 eV; always guessing the measured median gives 34%), too strong in 6 of 14, with the right sign in 10 of 11 changes over 0.1 eV. Lone atoms' binding, nearly all on metals, had a median error of 26% (0.53 eV; always guessing the measured median gives 15%), too strong in 21 of 26, with the right sign in 48 of 62 changes over 0.1 eV. Whether the flat cluster of six is the lower gave the observed wetting in 50 of 59 pairs, and wrongly said 'wets' in 9 and 'does not wet' in 0, while guessing that metals alone are wetted gets 50. No nitride, silica or passivated face was among these. The search can miss a form's lowest cluster, and the slab, its mesh or a sheet's cell can be too small. A search of twice the effort from another seed, on 25 random pairs whose surface mostly stays intact, ended over 0.1 eV lower for 8 of 129 structures and as much higher for 1 (by at most 1.2 eV, or 11% of that one's binding against free atoms). It found 6 forms that the first hadn't, and missed 3. With a denser mesh (and a metal one layer thicker) or a wider sheet, the binding per atom of 12 clusters of four against free atoms moved by at most 0.09 eV (2%). Heaped less flat moved by at most 0.11 eV (10% of its mean size), but for one case whose new search missed the lowest heap, by 2.0 eV."], "members": [{"member": "2 atoms", "r²SCAN+rVV10": 0.57, "RPBE": 0.62, "PBEsol": 0.69}, {"member": "3 atoms", "note": "A reacted structure lies 0.3 eV lower in r²SCAN+rVV10. Its own record lists doubts.", "r²SCAN+rVV10": 1.38, "PBEsol": 1.62}, {"member": "4 atoms", "note": "Its own record lists doubts.", "r²SCAN+rVV10": 2.05, "PBEsol": 1.96}, {"member": "5 atoms", "note": "Its own record lists doubts.", "r²SCAN+rVV10": 0.83, "RPBE": 0.86, "PBEsol": 0.92}, {"member": "6 atoms", "note": "Its own record lists doubts.", "r²SCAN+rVV10": 1.94, "RPBE": 1.8, "PBEsol": 2.03}], "agreement": {"margin": 0.05, "all methods": {"on_each_member's_sign": {"agree": 5, "disagree": 0}, "on_each_pair's_order": {"agree": 9, "disagree": 1}}, "PBEsol against r²SCAN+rVV10": {"on_each_member's_sign": {"agree": 5, "disagree": 0}, "on_each_pair's_order": {"agree": 9, "disagree": 1}, "mean_difference": 0.09, "mean_absolute_difference_as_percent_of_the_mean_size": 9.3, "mean_absolute_difference_in_changes_between_members_as_percent_of_their_mean_size": 17.0}, "RPBE against r²SCAN+rVV10": {"on_each_member's_sign": {"agree": 3, "disagree": 0}, "on_each_pair's_order": {"agree": 3, "disagree": 0}, "mean_difference": -0.02, "mean_absolute_difference_as_percent_of_the_mean_size": 6.6, "mean_absolute_difference_in_changes_between_members_as_percent_of_their_mean_size": 13.9}}}, {"quantity": "energy per atom over the bulk metal, in eV", "methods_and_checks": ["Slab DFT in our DFT code, on the lowest flat and heaped clusters that a search with learned potentials and DFT found. Each semilocal method relaxed those, and any hybrid's or VASP's values are single points. A positive binding is a gain. One that breaks or much stretches a bond of the slab counts as reacted, and is used only where no other was found, or where most clusters react. A cluster is heaped if an atom sits on top of others, or stands over 1.2 Å above one and clearly further from the slab, so an upright one counts. Any other is called flat, and can be tilted, puckered or even three-dimensional. Either may be a saddle. This method missed our own marks against measurements. In r²SCAN+rVV10, dimers' binding on metals had a median error of 47% (0.09 eV; always guessing the measured median gives 34%), too strong in 6 of 14, with the right sign in 10 of 11 changes over 0.1 eV. Lone atoms' binding, nearly all on metals, had a median error of 26% (0.53 eV; always guessing the measured median gives 15%), too strong in 21 of 26, with the right sign in 48 of 62 changes over 0.1 eV. Whether the flat cluster of six is the lower gave the observed wetting in 50 of 59 pairs, and wrongly said 'wets' in 9 and 'does not wet' in 0, while guessing that metals alone are wetted gets 50. No nitride, silica or passivated face was among these. The search can miss a form's lowest cluster, and the slab, its mesh or a sheet's cell can be too small. A search of twice the effort from another seed, on 25 random pairs whose surface mostly stays intact, ended over 0.1 eV lower for 8 of 129 structures and as much higher for 1 (by at most 1.2 eV, or 11% of that one's binding against free atoms). It found 6 forms that the first hadn't, and missed 3. With a denser mesh (and a metal one layer thicker) or a wider sheet, the binding per atom of 12 clusters of four against free atoms moved by at most 0.09 eV (2%). Heaped less flat moved by at most 0.11 eV (10% of its mean size), but for one case whose new search missed the lowest heap, by 2.0 eV."], "members": [{"member": "2 atoms", "r²SCAN+rVV10": 2.32, "RPBE": 2.15, "PBEsol": 2.23}, {"member": "3 atoms", "note": "A reacted structure lies 0.3 eV lower in r²SCAN+rVV10. Its own record lists doubts.", "r²SCAN+rVV10": 1.96, "PBEsol": 1.8}, {"member": "4 atoms", "note": "Its own record lists doubts.", "r²SCAN+rVV10": 1.61, "RPBE": 1.5, "PBEsol": 1.51}, {"member": "5 atoms", "note": "Its own record lists doubts.", "r²SCAN+rVV10": 1.64, "RPBE": 1.52, "PBEsol": 1.54}, {"member": "6 atoms", "note": "Its own record lists doubts.", "r²SCAN+rVV10": 1.48, "RPBE": 1.37, "PBEsol": 1.37}], "agreement": {"margin": 0.04, "all methods": {"on_each_member's_sign": {"agree": 5, "disagree": 0}, "on_each_pair's_order": {"agree": 9, "disagree": 0, "too_close_to_tell": 1}}, "PBEsol against r²SCAN+rVV10": {"on_each_member's_sign": {"agree": 5, "disagree": 0}, "on_each_pair's_order": {"agree": 9, "disagree": 0, "too_close_to_tell": 1}, "mean_difference": -0.112, "mean_absolute_difference_as_percent_of_the_mean_size": 6.2, "mean_absolute_difference_in_changes_between_members_as_percent_of_their_mean_size": 7.4}, "RPBE against r²SCAN+rVV10": {"on_each_member's_sign": {"agree": 4, "disagree": 0}, "on_each_pair's_order": {"agree": 5, "disagree": 0, "too_close_to_tell": 1}, "mean_difference": -0.127, "mean_absolute_difference_as_percent_of_the_mean_size": 7.2, "mean_absolute_difference_in_changes_between_members_as_percent_of_their_mean_size": 7.5}}}, {"quantity": "heaped less flat, for the whole cluster (positive if flat is lower), in eV", "methods_and_checks": ["Slab DFT in our DFT code, on the lowest flat and heaped clusters that a search with learned potentials and DFT found. Each semilocal method relaxed those, and any hybrid's or VASP's values are single points. A positive binding is a gain. One that breaks or much stretches a bond of the slab counts as reacted, and is used only where no other was found, or where most clusters react. A cluster is heaped if an atom sits on top of others, or stands over 1.2 Å above one and clearly further from the slab, so an upright one counts. Any other is called flat, and can be tilted, puckered or even three-dimensional. Either may be a saddle. This method missed our own marks against measurements. In r²SCAN+rVV10, dimers' binding on metals had a median error of 47% (0.09 eV; always guessing the measured median gives 34%), too strong in 6 of 14, with the right sign in 10 of 11 changes over 0.1 eV. Lone atoms' binding, nearly all on metals, had a median error of 26% (0.53 eV; always guessing the measured median gives 15%), too strong in 21 of 26, with the right sign in 48 of 62 changes over 0.1 eV. Whether the flat cluster of six is the lower gave the observed wetting in 50 of 59 pairs, and wrongly said 'wets' in 9 and 'does not wet' in 0, while guessing that metals alone are wetted gets 50. No nitride, silica or passivated face was among these. The search can miss a form's lowest cluster, and the slab, its mesh or a sheet's cell can be too small. A search of twice the effort from another seed, on 25 random pairs whose surface mostly stays intact, ended over 0.1 eV lower for 8 of 129 structures and as much higher for 1 (by at most 1.2 eV, or 11% of that one's binding against free atoms). It found 6 forms that the first hadn't, and missed 3. With a denser mesh (and a metal one layer thicker) or a wider sheet, the binding per atom of 12 clusters of four against free atoms moved by at most 0.09 eV (2%). Heaped less flat moved by at most 0.11 eV (10% of its mean size), but for one case whose new search missed the lowest heap, by 2.0 eV."], "members": [{"member": "3 atoms", "note": "A reacted structure lies 0.3 eV lower in r²SCAN+rVV10. Its own record lists doubts.", "r²SCAN+rVV10": 3.0, "PBEsol": 3.36}, {"member": "5 atoms", "note": "Its own record lists doubts.", "r²SCAN+rVV10": 0.26, "RPBE": 0.07, "PBEsol": 0.32}, {"member": "6 atoms", "note": "Its own record lists doubts.", "r²SCAN+rVV10": 1.0, "RPBE": 0.73, "PBEsol": 0.93}], "agreement": {"margin": 0.05, "all methods": {"on_each_member's_sign": {"agree": 3, "disagree": 0}, "on_each_pair's_order": {"agree": 3, "disagree": 0}}, "PBEsol against r²SCAN+rVV10": {"on_each_member's_sign": {"agree": 3, "disagree": 0}, "on_each_pair's_order": {"agree": 3, "disagree": 0}, "mean_difference": 0.117, "mean_absolute_difference_as_percent_of_the_mean_size": 11.5, "mean_absolute_difference_in_changes_between_members_as_percent_of_their_mean_size": 15.7}, "RPBE against r²SCAN+rVV10": {"on_each_member's_sign": {"agree": 2, "disagree": 0}, "on_each_pair's_order": {"agree": 1, "disagree": 0}, "mean_difference": -0.23, "mean_absolute_difference_as_percent_of_the_mean_size": 36.5, "mean_absolute_difference_in_changes_between_members_as_percent_of_their_mean_size": 10.8}}}]}